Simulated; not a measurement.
{"formula": "Al2Se3", "space_group": "Imm2", "property": "lattice thermal conductivity", "of": {"temperature_K": 600}, "method": {"name": "the phonons' Boltzmann equation with three-phonon, four-phonon and isotope scattering, and wave-like tunnelling between branches, on forces from r²SCAN+rVV10", "program": "The DFT code, phono3py 4.13 and FourPhonon 1.3, with our own scripts for the force constants", "known_error": "In our test of r²SCAN near 300 K on 44 crystals that are bonded in three dimensions, it lay typically 13% above single crystals' measured values and 50% above polycrystals', and one in ten was off by a factor of 2."}, "notes": ["The conductivity is a mean over directions, for the perfect lattice as it is at 0 K, whether or not that survives to this temperature.", "The force constants were fitted to the forces in 218 randomly displaced supercells, with Born charges found by perturbation theory with r²SCAN.", "The strongest bonds set the cubic forces' share, which says little of a loosely held atom.", "The carriers' medians are weighted by the heat that each mode carries, and that of the free path needn't be the product of the other two. These medians follow whichever modes still carry the heat, so more scattering can raise them.", "The carriers' speed along a direction is only its part that way, and the figures that name no direction are of the mean.", "Branches are counted from the lowest at each wavevector.", "The phonons' mesh has 2,210 wavevectors, and a listed mode's share of the heat is that of all its equivalent wavevectors together. The modes nearest Γ also stand for the longer waves that the mesh misses, so their shares, and those of the lowest frequencies, depend on the mesh. The four-phonon rates are sampled at random, so the lifetime and share of a mode that is scattered mostly that way can be far off.", "Tunnelling between branches is in the conductivity, and is left out of the shares of the heat and of the medians.", "An element's sites are numbered in the order in which the structure lists them.", "Wavevectors q are in the reciprocal axes of the conventional cell. After ≡ comes the shortest equivalent one.", "The remaining notes are on the crystal's structure and ground state.", "The gap in r²SCAN+rVV10 is typically 20 to 30% too narrow, by our tests."], "caution": "The crystal's structure or ground state is in some doubt; see the notes after the results.", "structure": {"cell": {"a": 3.834, "b": 11.582, "c": 5.579}, "sites": [["Al", "4d", 0, 0.1594, 0], ["Se", "2a", 0, 0, 0.25], ["Se", "4d", 0, 0.337, 0.2312]], "relaxed_in": "r²SCAN+rVV10", "starting_structure": "a guess, made by putting other elements into another crystal's structure, and relaxing or resizing it with learned potentials"}, "values": {"conductivity_W_per_m_K": 4.6, "conductivity_by_axis_W_per_m_K": {"a": 7.1, "b": 3.5, "c": 3.2}, "isotopically_pure_conductivity_W_per_m_K": 4.7, "conductivity_in_100_nm_grains_W_per_m_K": 3.4, "conductivity_by_axis_within_one_100_nm_grain_W_per_m_K": {"a": 5.5, "b": 2.5, "c": 2.3}, "frequency_below_which_heat_is_carried_in_100_nm_grains_cm-1": {"50%": 66, "90%": 128}, "percent_of_heat_by_the_lowest_three_branches_in_100_nm_grains": 66, "lattice_thermal_diffusivity_mm2_per_s": 2.8, "isochoric_heat_capacity_MJ_per_m3_K": 1.62, "heat_carriers": {"median_free_path_nm": 21, "median_speed_km_per_s": 2.2, "median_lifetime_ps": 9.4, "percent_of_heat_capacity_that_carries_half_the_heat": 2.9}, "heat_carriers_along_the_best_direction": {"median_speed_km_per_s": 1.8, "median_lifetime_ps": 7.9, "percent_of_heat_capacity_that_carries_half_the_heat": 2.6}, "heat_carriers_along_the_worst_direction": {"median_speed_km_per_s": 1.5, "median_lifetime_ps": 12, "percent_of_heat_capacity_that_carries_half_the_heat": 0.88}, "frequency_below_which_heat_is_carried_cm-1": {"50%": 55, "90%": 122}, "percent_of_heat_by_frequency_cm-1": {"0 to 20": 10, "20 to 40": 24, "40 to 60": 21, "60 to 80": 17, "80 to 100": 11, "100 to 120": 6, "120 to 140": 6, "over 140": 5}, "percent_of_heat_by_branch": {"1": 28, "2": 24, "3": 21, "4": 8, "5": 4, "6": 6, "7 to 15": 8}, "modes_that_carry_the_most_heat": [{"branch": 3, "at": "q = (1/17, 1/5, 1/13)", "equivalent_wavevectors": 8, "frequency_cm-1": 36, "speed_km_per_s": 3.7, "lifetime_ps": 23, "percent_of_heat": 1.3}, {"branch": 3, "at": "q = (1/17, 1/5, 0)", "equivalent_wavevectors": 4, "frequency_cm-1": 28, "speed_km_per_s": 3.8, "lifetime_ps": 37, "percent_of_heat": 1.2}, {"branch": 1, "at": "q = (1/17, 1/5, 1/13)", "equivalent_wavevectors": 8, "frequency_cm-1": 18, "speed_km_per_s": 2.4, "lifetime_ps": 50, "percent_of_heat": 1.1}, {"branch": 3, "at": "q = (1/17, 0, 1/13)", "equivalent_wavevectors": 4, "frequency_cm-1": 32, "speed_km_per_s": 4.4, "lifetime_ps": 26, "percent_of_heat": 1.1}, {"branch": 3, "at": "q = (0, 1/5, 1/13)", "equivalent_wavevectors": 4, "frequency_cm-1": 33, "speed_km_per_s": 4.2, "lifetime_ps": 26, "percent_of_heat": 1.1}, {"branch": 3, "at": "q = (1/17, 0, 0)", "equivalent_wavevectors": 2, "frequency_cm-1": 26, "speed_km_per_s": 4.7, "lifetime_ps": 37, "percent_of_heat": 1.1}, {"branch": 2, "at": "q = (1/17, 1/5, 1/13)", "equivalent_wavevectors": 8, "frequency_cm-1": 28, "speed_km_per_s": 3.0, "lifetime_ps": 29, "percent_of_heat": 1.1}, {"branch": 3, "at": "q = (0, 0, 1/13)", "equivalent_wavevectors": 2, "frequency_cm-1": 17, "speed_km_per_s": 3.5, "lifetime_ps": 76, "percent_of_heat": 1.0}], "heat_capacity_weighted_anharmonic_linewidth_percent_of_frequency": 2.0, "cubic_forces_at_classical_thermal_displacements_percent_of_harmonic": 24, "four_phonon_percent_of_heat_carrying_phonons_scattering": 21, "tunnelling_percent_of_conductivity": 2}, "ground_state": {"method": "r²SCAN+rVV10", "program": "dft", "energy_above_hull_meV_per_atom": 9, "magnetic_order": "none"}, "notes_on_the_results": {"notes": ["The conductivity would be 34% higher without four-phonon scattering, and 4% lower in the relaxation-time approximation.", "Our own correction for the longest sound waves, which phono3py's mesh samples poorly, gives 7% of the conductivity.", "The grains' walls are taken to scatter every phonon. The conductivity in grains includes 0.11 W/(m K) of tunnelling, which was calculated again with the walls' scattering added to the modes' widths. The values by axis within one grain include tunnelling.", "By the fitted force constants, the lowest optical mode at Γ is 59 cm⁻¹, moving the atoms mostly along a, with 94% of its kinetic energy on Se (73% on Se1 and 21% on Se2); and the lowest mode of the waves that double the cell, at the zone-boundary point q = (0, 0, 1) ≡ (0, 1, 0), is 37 cm⁻¹, moving the atoms mostly along a, with 76% of its kinetic energy on Se (76% on Se2) and 24% on Al. Under 40 cm⁻¹ the fit can be off by tens of cm⁻¹, and can hide a weak instability. A mode can be low because its atoms are heavy, so these shares needn't show which atom is held most loosely.", "A separate calculation of its harmonic spectrum, by frozen waves, found no imaginary mode at its own wavevectors.", "The remaining notes are on the crystal's structure and ground state.", "The crystal lies 9 meV per atom above another structure of this formula, one built by analogy with a form of GaCrSe₃, in space group Pnma."]}, "run_times": {"this_property": ["Drawing of randomly displaced supercells: 1 s on 4 vCPUs (Intel Xeon).", "r²SCAN+rVV10 single point, 82 runs: from 4 s (20 atoms, 20 k-points) to 22 s (30 atoms, 12 k-points) on 16 vCPUs, summing to 12 min.", "r²SCAN+rVV10 single point, 140 runs: from 13 s (25 atoms, 9 k-points) to 50 s (25 atoms, 12 k-points) on 4 vCPUs, summing to 75 min.", "r²SCAN DFPT permittivity and Born charges with their ground state (5 atoms, 128 k-points, further k-points of its own for the field's response): 1.9 min on 4 vCPUs (Intel Xeon).", "phono3py and FourPhonon, phonon Boltzmann transport with three-phonon scattering and randomly sampled four-phonon processes, after a fit of force constants to given forces (5 atoms, 2,210 three-phonon q-points): 3.5 min on 16 vCPUs (Intel Xeon).", "Together these used 9.3 vCPU-hours."]}}